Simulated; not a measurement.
{"material": "P-31m Ta₂N(10-10) on R-3c Fe₂O₃(01-12)", "family": "metals on semiconductors and insulators", "design": {"substrate": "Fe2O3", "film": "Ta2N", "fit": 1}, "method": "One abrupt interface between two stoichiometric slabs in vacuum, at 0 K, with the film strained to the substrate. Indices are on the axes of each space group's standard setting. Each crystal was relaxed beforehand in r²SCAN+rVV10 in VASP. The learned potential PET-MAD ranked its faces and endings, and with D3 chose the arrangement, and but for magnetic metals and some other magnets set the film's thinning and inner displacements and each slab's far face, which DFT holds as they are. r²SCAN+rVV10 in our DFT code (PAW, 480 eV, dipole correction) relaxed up to 6 Å on each side of the interface, and the same atoms of each slab alone, for up to three pairs of endings. The values are those of the pair with the highest work of separation less the cost of its two cuts, which is the potential's less what the bare slabs gain in DFT. Band edges are those of the unstrained bulk crystals in HSE06, plus any spin–orbit shift from r²SCAN in VASP, lined up by the atoms' potentials in each slab's middle, and followed to the interface along any field there.", "check_against_measurements": {"summary": "The barriers were compared with published measurements on 249 pairs, whatever face was measured and with a pair's two barriers related by its measured gap, and were 0.45 eV off for electrons and 0.53 for holes (root mean square), with the largest misses on wide gaps. Their differences between two substrates under one metal beat predicting none, though for electrons only narrowly without the gaps of over 5 eV, but those between two metals on one substrate didn't: they were 0.44 eV off against 0.38, though 70% of those measured at 0.2 eV or more had the right sign. The works were compared with those of 62 pairs, mostly from liquid drops on ceramics or glass and then raised by 28% (the median by which the solid metals' calculated surface energies exceed their liquids' measured surface tensions), and were 0.76 J/m² too high on average, most of all on nitrides, SiC and diamond, and their differences were worse than predicting none (1.04 against 0.54 J/m²). The dipole is unchecked. Where two metals' barriers were calculated to differ by 0.65 eV or more, the measured difference was typically a third of that, so a ranking of metals is the calculation's, and may not hold in real contacts. The 25 electron barriers that were calculated at 0.6 eV or less, with 1.5 eV or more for holes, were 0.5 eV too low on average. About a fifth of the library was added after this comparison: most of its magnets, ordered alloys and semimetals, every crystal of over 24 atoms, and those with Pr, Nd or a noble gas. Eleven electron barriers with those metals, seven of them Cr's, were then 0.77 eV off, or 0.43 without Cr on BN, which was 2.2 eV too low. Three more were stopped unfinished.", "properties": {"electron barrier": {"bar": "missed, with an error in a change of substrate of 0.63 eV, against a bar of 0.40 and 1.31 for predicting no change", "least_change_taken_as_resolved": "0.65 eV"}, "hole barrier": {"bar": "missed, with an error in a change of substrate of 0.80 eV, against a bar of 0.40 and 1.71 for predicting no change", "least_change_taken_as_resolved": "0.8 eV"}}, "failed": {"a barrier's change between two metals on one substrate": "an error of 0.44 eV, against a bar of 0.40 and 0.38 for predicting no change", "work of separation": "an error in a change of 1.04 J/m², against a bar of 0.45 and 0.54 for predicting no change"}}, "known_limit": "Against measurements of liquid metals on crystals with a gap, this method's works of separation did worse than predicting no change. They are those of ideal, clean faces, and can be many times the measured ones, above all on diamond, SiC and nitrides. Our DFT code often warns that a k-mesh, which is shifted off Γ, lacks the crystal's symmetry. For 107 bulk crystals with that warning, the HSE06 gaps were within 0.1 eV of VASP's. Its effect on the slabs is untested.", "warnings": ["HSE06 can miss a magnet's gap by over 1 eV. It makes those of iron(III)'s and chromium(III)'s oxides too wide, and those of manganese(II)'s compounds too narrow.", "Nothing tests how far the two crystals would react in time, or whether this interface could be grown. Other faces, endings or oxygen contents can give very different values."], "substrate": {"formula": "Fe2O3", "space_group": "R-3c", "lattice_lengths_A": [4.993, 4.993, 13.698], "face": "(01-12)", "cells_in_the_ending": 1, "outer_planes_before_relaxing": "O₂, Fe₂ at 0.4 Å, O₂ at 1.1 Å, Fe₂ at 1.9 Å", "on_the_relaxed_bare_face": "each element's outermost atom lies at a depth of 0.0 Å for O and 0.4 Å for Fe", "space_group_note": "The group is that without the spins. The cell was relaxed in a magnetic order of lower symmetry.", "hse06_gap_eV": 3.44, "r2scan_rvv10_gap_without_spin_orbit_coupling_eV": 1.54, "spin_orbit_coupling_included": false, "bare_ionisation_energy_eV": 6.96, "bare_electron_affinity_eV": 3.52}, "film": {"formula": "Ta2N", "space_group": "P-31m", "lattice_lengths_A": [5.279, 5.279, 4.923], "face": "(10-10)", "cells_in_the_ending": 1, "outer_planes_before_relaxing": "Ta₂N, Ta₂N at 1.5 Å", "on_the_relaxed_bare_face": "each element's outermost atom lies at a depth of 0.0 Å for N and 0.1 Å for Ta", "note": "The lattice lengths are the unstrained crystal's, and the bare levels the strained film's.", "bare_work_function_eV": 4.25}, "fit": "1 cell of Ta₂N(10-10) on 1 of Fe₂O₃(01-12), with [0001] along [2-1-10], in 27.0 Å² and 87 atoms; the film is strained by +2.3% and +1.4% in the plane and −1.6% along its normal", "values": {"electron_barrier_eV": 1.07, "hole_barrier_eV": 2.37, "work_of_separation_J_per_m2": 3.8, "shortest_distance_across_A": 1.96, "interface_dipole_eV": -0.34}, "standard_errors": {}, "definitions": {"electron_barrier_eV": "The substrate's conduction edge less the Fermi level.", "hole_barrier_eV": "The Fermi level less the substrate's valence edge.", "work_of_separation_J_per_m2": "The energy to part the interface into two relaxed slabs, with the film still strained.", "shortest_distance_across_A": "The shortest distance between an atom of the substrate and one of the film.", "interface_dipole_eV": "How far joining raises the film's levels against the substrate's, from where a common vacuum level puts them."}, "search": ["the learned potential PET-MAD, with D3's dispersion, relaxed 32 placings, and has a work of separation of 3.31 J/m² for this one", "Fe₂O₃ ends, before relaxing and in one cell of its face, in O₂, Fe₂ at 0.4 Å, O₂ at 1.1 Å, Fe₂ at 1.9 Å", "Ta₂N ends, before relaxing and in one cell of its face, in Ta₂N, Ta₂N at 1.5 Å", "the potential has no spin, and was given Ga in place of Fe"], "other_endings": [], "bonding": "shortest distance across 1.96 Å (Ta–O, the film's atom first); contacts within 1.17 times their covalent radii and 0.7 Å of both atoms' shortest: Ta–O 11.1 per nm² at 1.96–2.32 Å, N–Fe 3.7 per nm² at 2.22 Å", "magnetism": ["bulk Fe₂O₃ is antiferromagnetic, with 3.9 µB on Fe, which came lowest from 10 collinear starts in VASP's r²SCAN before it was relaxed, by 102 meV for each magnetic atom; longer and non-collinear orders weren't tried, and the real crystal's may differ", "in our DFT code's spheres, which differ from VASP's, its magnetic atoms nearest the interface have 3.3 to 3.4 µB on Fe, against 3.5 µB on Fe at the bare face; inside the slab they have 3.7 µB on Fe", "Fe₂O₃'s cells are counted as magnetic ones, and its slab's moments needn't cancel", "with spins started as in the bulk, the joined cell has −1.0 µB, and its parts 0.0"], "moments_of_the_structures_atoms_bohr_magnetons": [0.17, -0.17, 3.57, -3.57, 0.0, -0.0, 3.7, -3.7, 0.07, -0.07, 0.01, -0.01, 3.65, -3.65, 0.0, -0.01, 3.69, -3.69, 0.0, -0.0, 0.0, -0.0, 3.69, -3.69, 0.0, -0.0, 3.69, -3.69, -0.0, 0.0, 0.0, -0.0, 3.69, -3.69, -0.0, -0.0, 3.69, -3.69, -0.0, 0.0, 0.01, 0.01, 3.69, -3.69, 0.01, 0.0, 3.68, -3.67, 0.01, 0.04, -0.06, 0.01, 3.61, -3.68, -0.04, 0.05, 3.4, -3.29, 0.03, -0.05, -0.12, -0.12, -0.02, 0.0, 0.0, -0.0, 0.01, 0.01, -0.01, -0.01, -0.01, -0.0, -0.01, -0.0, -0.0, 0.0, 0.0, -0.0, 0.0, -0.01, 0.0, -0.01, 0.02, -0.0, 0.01, -0.01, 0.04], "structure": {"cell_A": [[4.993, 0.0, 0.0], [0.0, 5.4, 0.0], [0.0, 0.0, 48.0]], "symbols": "O O Fe Fe O O Fe Fe O O O O Fe Fe O O Fe Fe O O O O Fe Fe O O Fe Fe O O O O Fe Fe O O Fe Fe O O O O Fe Fe O O Fe Fe O O O O Fe Fe O O Fe Fe O O Ta Ta N Ta Ta N Ta Ta N Ta Ta N Ta Ta N Ta Ta N Ta Ta N Ta Ta N Ta Ta N", "substrate_atoms": 60, "positions_from_the_learned_potential_A": [[0.75, 4.18, 7.0], [1.75, 1.48, 7.0], [2.33, 3.27, 7.42], [0.17, 0.57, 7.42], [4.03, 2.06, 7.97], [3.46, 4.76, 7.97], [4.95, 3.57, 8.77], [2.54, 0.88, 8.77], [1.71, 2.82, 9.21], [0.79, 0.13, 9.21], [3.27, 1.04, 10.56], [4.22, 3.74, 10.56], [0.0, 0.26, 10.93], [2.49, 2.96, 10.93], [1.53, 4.46, 11.66], [0.96, 1.76, 11.66], [2.5, 0.54, 12.43], [0.0, 3.24, 12.43], [4.23, 5.17, 12.78], [3.26, 2.47, 12.78], [0.77, 3.36, 14.19], [1.73, 0.66, 14.19], [2.5, 2.6, 14.54], [4.99, 5.3, 14.54], [4.03, 1.37, 15.31], [3.46, 4.07, 15.31], [0.0, 2.85, 16.08], [2.5, 0.15, 16.08], [1.73, 2.08, 16.44], [0.77, 4.78, 16.44], [3.26, 0.27, 17.84], [4.23, 2.97, 17.84], [4.99, 4.9, 18.2], [2.5, 2.2, 18.2], [1.53, 3.68, 18.97], [0.96, 0.98, 18.97], [2.5, 5.16, 19.74], [0.0, 2.46, 19.74], [4.23, 4.39, 20.09], [3.26, 1.69, 20.09], [0.77, 2.58, 21.5], [1.73, 5.28, 21.5], [2.5, 1.81, 21.85], [4.99, 4.51, 21.85], [4.01, 0.6, 22.63], [3.48, 3.29, 22.65], [4.99, 2.09, 23.32], [2.49, 4.8, 23.33], [1.72, 1.33, 23.71], [0.76, 4.01, 23.69], [3.26, 4.97, 25.1], [4.28, 2.24, 25.18], [4.95, 4.1, 25.41], [2.51, 1.57, 25.4], [1.53, 3.03, 26.2], [0.93, 0.2, 26.15], [2.44, 4.56, 26.86], [0.03, 1.56, 27.08], [4.09, 3.81, 27.36], [3.12, 1.01, 27.29], [0.21, 3.33, 40.86], [2.25, 1.41, 40.87], [1.22, 5.07, 41.0], [2.52, 4.14, 39.53], [4.92, 0.6, 39.52], [3.72, 2.37, 39.62], [2.48, 1.49, 38.03], [4.96, 3.26, 38.02], [1.23, 5.07, 38.03], [4.97, 0.56, 36.51], [2.47, 4.18, 36.51], [1.23, 2.38, 36.51], [2.5, 1.47, 35.02], [4.94, 3.28, 35.02], [3.72, 5.07, 35.02], [2.47, 4.18, 33.52], [4.97, 0.56, 33.52], [1.22, 2.38, 33.53], [4.96, 3.25, 32.01], [2.51, 1.49, 32.04], [1.22, 5.09, 32.0], [2.54, 4.19, 30.56], [4.94, 0.62, 30.53], [3.72, 2.39, 30.38], [2.26, 1.46, 29.12], [0.1, 3.44, 29.05], [1.3, 5.06, 29.05]], "relaxed_positions_A": [[0.75, 4.18, 7.0], [1.75, 1.48, 7.0], [2.33, 3.27, 7.42], [0.17, 0.57, 7.42], [4.03, 2.06, 7.97], [3.46, 4.76, 7.97], [4.95, 3.57, 8.77], [2.54, 0.88, 8.77], [1.71, 2.82, 9.21], [0.79, 0.13, 9.21], [3.27, 1.04, 10.56], [4.22, 3.74, 10.56], [0.0, 0.26, 10.93], [2.49, 2.96, 10.93], [1.53, 4.46, 11.66], [0.96, 1.76, 11.66], [2.5, 0.54, 12.43], [0.0, 3.24, 12.43], [4.23, 5.17, 12.78], [3.26, 2.47, 12.78], [0.77, 3.36, 14.19], [1.73, 0.66, 14.19], [2.5, 2.6, 14.54], [4.99, 5.3, 14.54], [4.03, 1.37, 15.31], [3.46, 4.07, 15.31], [0.0, 2.85, 16.08], [2.5, 0.15, 16.08], [1.73, 2.08, 16.44], [0.77, 4.78, 16.44], [3.26, 0.27, 17.84], [4.23, 2.97, 17.84], [4.99, 4.9, 18.2], [2.5, 2.2, 18.2], [1.53, 3.68, 18.97], [0.96, 0.98, 18.97], [2.5, 5.16, 19.74], [0.0, 2.46, 19.74], [4.23, 4.39, 20.09], [3.26, 1.69, 20.09], [0.77, 2.58, 21.5], [1.73, 5.28, 21.5], [2.5, 1.81, 21.85], [4.99, 4.51, 21.85], [4.02, 0.59, 22.63], [3.46, 3.28, 22.63], [4.99, 2.05, 23.41], [2.52, 4.77, 23.42], [1.7, 1.28, 23.79], [0.78, 4.0, 23.73], [3.28, 4.89, 25.16], [4.21, 2.25, 25.19], [4.98, 4.1, 25.44], [2.51, 1.4, 25.53], [1.47, 2.87, 26.34], [0.87, 0.08, 26.45], [2.3, 4.38, 27.37], [0.0, 1.65, 27.09], [3.96, 3.28, 27.93], [3.17, 0.88, 27.4], [0.57, 3.58, 41.04], [2.61, 1.66, 41.04], [1.59, 5.32, 41.18], [2.88, 4.39, 39.71], [5.28, 0.84, 39.7], [4.09, 2.62, 39.8], [2.84, 1.74, 38.2], [5.32, 3.5, 38.2], [1.59, 5.32, 38.21], [5.33, 0.81, 36.69], [2.84, 4.43, 36.69], [1.59, 2.63, 36.69], [2.87, 1.72, 35.2], [5.3, 3.53, 35.2], [4.09, 5.32, 35.2], [2.83, 4.44, 33.72], [5.32, 0.82, 33.69], [1.58, 2.62, 33.7], [5.33, 3.52, 32.18], [2.86, 1.75, 32.19], [1.59, 5.34, 32.18], [2.9, 4.48, 30.73], [5.3, 0.84, 30.63], [4.04, 2.64, 30.62], [2.76, 1.69, 29.13], [0.48, 3.57, 29.24], [1.63, 5.27, 29.28]], "largest_force_eV_per_A": 0.053}, "run_times": ["structure search with the learned potential PET-MAD and D3 (87 atoms): 202 s on 16 vCPUs (AMD EPYC).", "r²SCAN+rVV10 potentials and edges of a bulk crystal in our DFT code (10 atoms): 8 s on 16 vCPUs (AMD EPYC).", "HSE06 band edges of a bulk crystal in our DFT code (10 atoms): 16 s on 16 vCPUs (AMD EPYC).", "r²SCAN+rVV10 relaxation of a slab in our DFT code, 4 runs (27 to 87 atoms): 45 to 2,851 s each on 16 vCPUs (AMD EPYC, Intel Xeon).", "r²SCAN+rVV10 single point of a slab in our DFT code, 3 runs (27 to 87 atoms): 25 to 755 s each on 16 vCPUs (AMD EPYC, Intel Xeon)."]}